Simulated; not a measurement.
{"reaction": "WO(NH2)2F2 + NH3 → WO(NH2)3F + HF", "what": "Protolysis in the gas: the NH2 of NH3 takes the place of F on W, and that leaves with its H.", "about": "One reaction of two uncharged molecules in the gas. The first is a precursor for atomic layer or chemical vapour deposition, a fragment of one or the product of its earlier exchanges, and the other a co-reactant, etchant, by-product or radical that it may meet. Such reactions run where doses overlap, and are only analogues of those on a surface. The reaction was listed by rule, so the same pair may react faster in another way, and its molecules may never have been made. Each is taken as a monomer, though some, such as BH3 and many of Al's, dimerise. Formulas show which atoms are joined, and no multiple bonds.", "method": {"program": "PySCF 2.15.1, in Gaussian basis sets with density fitting. Elements beyond Kr have scalar-relativistic core potentials, and lighter ones no relativity.", "search": "The learned potential OrbMol-v2 searched each molecule's shapes, conformers and spins. It sought the path from random guesses with the bonds half made, and by drawing the free molecules together, and followed each saddle down on both sides. Isomers of one complex are taken to interconvert freely.", "structures": "The lowest few forms of each molecule and the lowest path's saddles were relaxed in ωB97X-D3(BJ), in def2-TZVP with def2-SVP on C and H. So were that path's intermediates, and the reactants' complex and the deepest one where the potential binds them by over 34 kJ/mol, in one whole spin. That functional also gave the harmonic vibrations (by finite differences), the dipoles, the Mayer bond orders and the Hirshfeld charges, whose free atoms are spherical, spin-restricted Hartree–Fock ones.", "energies": "Single points on those structures in def2-TZVPD, with no counterpoise correction. ωB97M-V is the main method, and each molecule has the spin that is lowest in it. Open shells are unrestricted, and so is a singlet saddle, pair's complex or molecule with a partly filled d shell, where ωB97X-D3(BJ) finds that lower. Those states were tested for stability only in that functional, from which the others start. The d⁰ molecules of Cr, Ru and Os were tested too, unless a doubt says otherwise, but are taken as open shells only where all four functionals prefer that by 8 kJ/mol or more, since exact exchange favours it. Other singlet molecules are restricted and untested. r²SCAN has no exact exchange, and usually puts barriers too low. Spin–orbit coupling is left out, but for the levels of free O, OH and halogen atoms, which are from separate first-order PBE0 runs in our DFT code.", "CCSD(T)": "On restricted Hartree–Fock orbitals with a frozen core, in def2-TZVPP, plus MP2's change on going to def2-QZVPP. It isn't extrapolated to a complete basis. Transition metals' outer s and p shells, and the d shells of Ga to Br and In to I, are correlated in these valence bases with no counterpoise correction, which overbinds their saddles and complexes (by up to 26 kJ/mol, or 39%, in a few tests in MP2).", "thermal_terms": "Ideal gases at 1 bar, of rigid rotors with unscaled harmonic vibrations, each in one conformer. The entropy of modes under about 100 cm⁻¹ is damped by Grimme's formula. All the methods share these terms.", "rates": "Transition-state theory from the free reactants over each saddle, with Eckart's tunnelling. That is in series with their meeting, as hard spheres 5 Å across, and with the products' parting, by detailed balance with such a meeting (or for a single product, with its falling apart at kT/h). They're forward rates, in the limit of high pressure, with any complex in a steady state. An error of 10 kJ/mol changes one eightfold at 300 °C. The shared entropies' error can be tenfold too, and isn't in the spread."}, "known_errors": ["Against measurements on small molecules, ωB97M-V missed three of our five marks. Its reaction enthalpies are off by 7 kJ/mol on average (8%) in 27 cases with no transition metal, which passed, and by 20 (24%) in 14 with one, which missed. Its 16 rates of abstraction are off threefold on average, which passed. Its 12 other rates are off twentyfold, and their changes between like cases by 106%, which missed. The worst are its only two of transition metals: Ti(NMe2)4 with NH3 is ten million times too slow, for no known reason, and Fe(CO)4 with H2, which changes spin, 20,000 times too fast. Its 20 activation energies are off by 7 kJ/mol (42%), which missed. In that order CCSD(T), which lacks that Ti case, is off by 6%, 16%, elevenfold, eightfold and 21%. Four more cases have no calculated rate. Nearly all the rates are of silanes and germanes, and none is of Mo, W, Ru, Rh or Ir, nor of an exchange between centres, a silylation, an addition to an oxo or a transfer of O.", "In 47 random cases with a rate, most of them small, a separate search from other random starts gave one over ten times higher in 1 (2%), by 300,000 times, and over ten times lower in 2.", "DFT refines only the potential's lowest saddle for a stage, unless that fails. "], "molecules": {"WO(NH2)2F2": {"spin": "singlet", "reacting_bonds": ["W–F 1.96 Å, order 0.77"], "charges_e": ["W +0.84"], "dipole_D": 3.12, "symmetry_number": 1}, "NH3": {"spin": "singlet", "reacting_bonds": ["H–N 1.01 Å, order 1.00"], "dipole_D": 1.7, "symmetry_number": 3}, "WO(NH2)3F": {"spin": "singlet", "reacting_bonds": ["W–N 1.94 Å, order 1.19"], "charges_e": ["W +0.78"], "dipole_D": 0.17, "symmetry_number": 3}, "HF": {"spin": "singlet", "reacting_bonds": ["H–F 0.93 Å, order 0.97"], "dipole_D": 1.9, "symmetry_number": 1}}, "reaction_enthalpy_at_298_K_kJ_mol": {"ωB97M-V": 43.3, "PW6B95-D3(BJ)": 44.7, "PBE0-D3(BJ)": 41.9, "r²SCAN-D4": 53.3, "CCSD(T)": 36.3, "range": "17.0 kJ/mol, 39% of their mean size", "signs": "agree"}, "of_which_zero_point_kJ_mol": -5.2, "reaction_entropy_at_298_K_J_mol_K": -16.4, "ωB97M-V_reaction_free_energy_at_1_bar_kJ_mol": {"100 °C": 49.3, "200 °C": 50.5, "300 °C": 51.4, "400 °C": 52.1}, "paths": [{"whole_spin": "singlet", "tries": 276, "path": "The lowest found. A lower one may exist.", "stages": [{"saddle_between": "the reactants' complex and the products' complex, by descents in DFT", "imaginary_mode_cm-1": "72i", "enthalpy_over_the_free_reactants_at_298_K_kJ_mol": {"ωB97M-V": 35.8, "PW6B95-D3(BJ)": 37.0, "PBE0-D3(BJ)": 27.3, "r²SCAN-D4": 30.3, "CCSD(T)": 33.5, "range": "9.7 kJ/mol, 30% of their mean size", "signs": "agree"}, "of_which_zero_point_kJ_mol": 3.1, "entropy_at_298_K_J_mol_K": -152.7, "parting": ["W–F 2.80 Å, order 0.16", "H–N 1.53 Å, order 0.24"], "forming": ["W–N 2.07 Å, order 0.84", "H–F 1.01 Å, order 0.73"], "charge_on_the_first_reactants_atoms_e": -0.06, "structure_Å": "W 0.00 0.00 0.00; F 0.35 1.88 2.05; F -1.59 -0.49 0.93; N 1.61 1.00 -0.34; H 1.84 1.84 0.17; H 2.34 0.72 -0.99; N -1.20 1.34 -0.77; H -0.95 2.01 -1.48; H -2.13 1.48 -0.41; O 0.27 -1.23 -1.12; N 0.74 -0.55 1.86; H 0.14 -1.18 2.38; H 1.70 -0.86 1.92; H 0.57 0.91 2.24"}], "lowest_complexes_found": [{"what": "the reactants' complex", "enthalpy_over_the_free_reactants_at_298_K_kJ_mol": {"ωB97M-V": -71.1, "PW6B95-D3(BJ)": -69.4, "PBE0-D3(BJ)": -71.4, "r²SCAN-D4": -72.9, "range": "3.5 kJ/mol, 5% of their mean size", "signs": "agree"}, "entropy_at_298_K_J_mol_K": -138.4, "parting": ["W–F 1.92 Å, order 0.85", "H–N 1.02 Å, order 0.96"], "forming": ["W–N 2.31 Å, order 0.42", "H–F 2.38 Å, order 0.00"], "charge_on_the_first_reactants_atoms_e": -0.27}]}], "rates": {"°C": [100, 200, 300, 400], "log10_rate_constant_cm3_per_molecule_and_s": {"ωB97M-V": [-19.4, -18.2, -17.3, -16.7], "PW6B95-D3(BJ)": [-19.6, -18.3, -17.4, -16.8], "PBE0-D3(BJ)": [-18.2, -17.2, -16.5, -16.0], "r²SCAN-D4": [-18.7, -17.6, -16.8, -16.3], "CCSD(T)": [-19.1, -17.9, -17.1, -16.5], "range": [1.4, 1.1, 0.9, 0.8]}, "ωB97M-V_log10_chance_per_collision": [-10.2, -9.0, -8.2, -7.6], "ωB97M-V_limited_at_300_°C_by": "a saddle", "ωB97M-V_tunnelling_factor_at_the_highest_saddle": [1.0, 1.0, 1.0, 1.0]}, "run_times": ["search over shapes, conformers and spins, with the learned potential OrbMol-v2, 4 runs (2 to 12 atoms): 12 to 40 s each on 4 vCPUs (AMD EPYC, Intel Xeon).", "ωB97X-D3(BJ) relaxations and vibrations, and single points in four functionals, in PySCF, 2 runs (10 to 12 atoms): 773 to 1,202 s each on 8 vCPUs (AMD EPYC, Intel Xeon).", "ωB97X-D3(BJ) relaxations and vibrations, and single points in four functionals, in PySCF, 2 runs (2 to 4 atoms): 10 to 16 s each on 4 vCPUs (AMD EPYC).", "search for a reaction's path, with the learned potential OrbMol-v2, 2 runs (14 atoms): 372 to 622 s each on 16 vCPUs (AMD EPYC).", "ωB97X-D3(BJ) saddle search and vibrations, and single points in four functionals, in PySCF (14 atoms): 2,200 s on 8 vCPUs (AMD EPYC).", "ωB97X-D3(BJ) relaxation of a complex, its vibrations, and single points in four functionals, in PySCF (14 atoms): 968 s on 8 vCPUs (Intel Xeon).", "CCSD(T) in a triple-zeta basis, and MP2 in that and a quadruple-zeta one, in PySCF, 3 runs (10 to 14 atoms): 1,062 to 1,972 s each on 16 vCPUs (AMD EPYC).", "CCSD(T) in a triple-zeta basis, and MP2 in that and a quadruple-zeta one, in PySCF, 2 runs (2 to 4 atoms): 4 to 8 s each on 4 vCPUs (AMD EPYC)."]}